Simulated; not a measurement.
{"formula": "Ba(AsF6)2", "space_group": "P1", "property": "Bader charges", "method": {"name": "r²SCAN+rVV10, with Bader's analysis of the density", "program": "our DFT code", "known_error": "In our tests on over 100 crystals, our DFT code's and VASP's mean charges of an element differed by 0.01 e in the median, and by about 0.3 e at most, in perchlorates, where our DFT code's match a calculation with all the electrons."}, "notes": ["Sites are numbered by element in the order of the structure's list, and are given only where an element's atoms differ by 0.05 e or more.", "A Bader charge is not an oxidation state: in a salt it's usually smaller, and in an alloy it also counts how the atoms share the space.", "Our own script averages the atoms' charges, and gives any maximum of the density on a bond between two like atoms of a non-metal or metalloid to those atoms.", "The remaining notes are on the crystal's structure and ground state.", "The gap of a halide in r²SCAN+rVV10 is typically 25 to 35% too narrow, by our tests."], "caution": "The crystal's structure or ground state is in some doubt; see the notes after the results.", "values": {"mean_charges_e": {"Ba": 1.79, "As": 3.25, "F": -0.69}, "charges_of_unlike_sites_e": {"F1": -0.73, "F2": -0.73, "F3": -0.65, "F4": -0.66, "F5": -0.68, "F6": -0.69, "F7": -0.73, "F8": -0.73, "F9": -0.7, "F10": -0.64, "F11": -0.65, "F12": -0.7}, "mean_basin_volumes_Å3": {"Ba": 23.0, "As": 5.1, "F": 14.1}}, "structure": {"cell": {"a": 4.907, "b": 5.307, "c": 9.508, "alpha": 89.7, "beta": 104.37, "gamma": 117.48}, "sites": [["Ba", "1a", 0, 0, 0], ["As", "1a", 0.2495, 0.5433, 0.7354], ["As", "1a", 0.3627, 0.6747, 0.2629], ["F", "1a", 0.0426, 0.512, 0.0935], ["F", "1a", 0.3313, 0.8524, 0.8504], ["F", "1a", 0.1953, 0.2412, 0.6461], ["F", "1a", 0.1375, 0.4071, 0.348], ["F", "1a", 0.1862, 0.8836, 0.2862], ["F", "1a", 0.6294, 0.7476, 0.7139], ["F", "1a", 0.4489, 0.4612, 0.9035], ["F", "1a", 0.562, -0.0669, 0.1511], ["F", "1a", 0.5146, 0.4653, 0.2059], ["F", "1a", 0.676, 0.8453, 0.4116], ["F", "1a", 1.0668, 0.6446, 0.5895], ["F", "1a", 0.9018, 0.3549, 0.7907]], "relaxed_in": "r²SCAN+rVV10", "starting_structure": "a guess, made by putting other elements into another crystal's structure, and relaxing or resizing it with learned potentials"}, "ground_state": {"method": "r²SCAN+rVV10", "program": "our DFT code", "energy_above_hull_meV_per_atom": 0, "magnetic_order": "none"}, "notes_on_the_results": {"notes": ["The basins leave out 4% of the cell, where the density is under 0.001 electrons per bohr³.", "The remaining notes are on the crystal's structure and ground state.", "The crystal's relaxation moved far from the starting structure."]}, "run_times": {"this_property": ["Our DFT code, r²SCAN+rVV10 single point with Bader charges (15 atoms, 192 k-points): 27 s on 16 vCPUs (AMD EPYC)."]}}